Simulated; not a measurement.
{"formula": "ScV2Ru5B2", "space_group": "Cmmm", "property": "orbital make-up of the electronic states", "method": {"name": "r²SCAN, with Löwdin's projections of the states", "program": "our DFT code", "known_error": "In our tests on 61 crystals, our DFT code and VASP agreed within 0.05 eV on a centre and 1 point on a share nine times in ten, but another choice of orbitals often changes a share by 10 to 60% of itself, and typically moves a centre by 0.1 eV, or by 0.3 for an early metal's d and 0.7 for a metal's p."}, "notes": ["Our DFT code projects the states on free atoms' orbitals, made orthogonal by Löwdin's method, and our own script averages over energy, so counts and shares are approximate.", "A shell's centre is the mean energy of the middle 80% of its filled states, over all its element's atoms, and its marks are the means around their 10% and 90% points. Its count includes its share of the bonds, so a formally empty shell has one too.", "Energies are from the Fermi level, and states are counted down to −12 eV, or −17 for Sc 3d, V 3d and B 2p. A shell may have gaps between its marks, so its centre is a mean and needn't be a level. Weight in a distant band can pull a mark far out, and the centre too.", "Densities of states are of both spins, and are converged to about 5%, except beside narrow peaks and in dips. Those at the Fermi level are averaged over about 0.1 eV, so beside a steep edge they take in its tail.", "The rest of the states lies in shells that aren't named, such as most elements' outer s, or in no orbital, as between the atoms. Most metals' empty p shells aren't projected on, so their neighbours' counts and shares take in part of that weight.", "The d shell of Sc is wide enough to take in part of the neighbours' states, so its weight in the filled states and at the Fermi level can be too high."], "caution": "The crystal's structure or ground state is in some doubt; see the notes after the results.", "structure": {"cell": {"a": 13.001, "b": 13.028, "c": 2.958}, "sites": [["Sc", "4g", 0.175, 0, 0], ["V", "4e", 0.25, 0.25, 0], ["V", "4i", 0, 0.3246, 0], ["Ru", "2c", 0.5, 0, 0.5], ["Ru", "2d", 0, 0, 0.5], ["Ru", "8q", 0.1054, 0.1856, 0.5], ["Ru", "8q", 0.1731, 0.3886, 0.5], ["B", "4g", 0.3757, 0, 0], ["B", "4i", 0, 0.1233, 0]], "relaxed_in": "r²SCAN", "starting_structure": "a guess, made by putting other elements into another crystal's structure, and relaxing or resizing it with learned potentials"}, "values": {"filled_shells": {"Sc 3d": {"electrons_per_atom": 1.8, "centre_eV": -2.18, "lower_mark_eV": -5.1, "upper_mark_eV": -0.5}, "V 3d": {"electrons_per_atom": 3.7, "centre_eV": -2.21, "lower_mark_eV": -4.4, "upper_mark_eV": -0.5}, "Ru 4d": {"electrons_per_atom": 7.3, "centre_eV": -2.85, "lower_mark_eV": -5.4, "upper_mark_eV": -0.8}, "B 2p": {"electrons_per_atom": 2.5, "centre_eV": -4.23, "lower_mark_eV": -6.1, "upper_mark_eV": -1.2}}, "states_at_the_fermi_level_per_eV_per_atom": 0.51, "mean_states_per_eV_per_atom_in_ranges_from_the_fermi_level": {"−1.5 to 0 eV": 0.92, "−0.3 to 0 eV": 0.66, "0 to 0.3 eV": 0.31, "0 to 1.5 eV": 0.66}, "shares_at_the_fermi_level_percent": {"Ru 4d": 57, "V 3d": 21, "Sc 3d": 5, "B 2p": 5, "the rest": 12}, "states_at_the_fermi_level_per_eV_per_atom_of_its_element": {"Sc 3d": 0.27, "V 3d": 0.54, "Ru 4d": 0.58, "B 2p": 0.13}}, "ground_state": {"method": "r²SCAN", "program": "our DFT code", "energy_above_hull_meV_per_atom": 0, "magnetic_order": "antiferromagnetic", "kind_of_order_is_decided_in_this_method": false}, "notes_on_the_results": {"notes": ["Within 1.5 eV of the Fermi level the density of states, per eV and atom and averaged over about 0.1 eV, is highest (1.56) at +1.45 eV. Within 1.5 eV of the Fermi level it is lowest (0.21) at +0.30 eV.", "The remaining notes are on the crystal's structure and ground state.", "The magnetic order is undecided, since the lowest states are too close to rank with confidence. DFT often gives a metal weak moments that the real one lacks, so this one's may not be real."]}, "run_times": {"this_property": ["Our DFT code, r²SCAN single point with density of states (20 atoms, 192 k-points, 1,078-point k-mesh for the density of states, spin-polarised): 4.5 min on 16 vCPUs (AMD EPYC)."]}}